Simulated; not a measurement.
{"material": "R-3 CaSnO₃(0001) on R-3m GeSb₂Te₄(0001)", "family": "junctions of semiconductors and insulators", "design": {"substrate": "GeSb2Te4", "film": "CaSnO3 R-3", "fit": 1}, "method": "One abrupt interface between two stoichiometric slabs in vacuum, at 0 K, with the film strained to the substrate. Indices are on the axes of each space group's standard setting. Each crystal was relaxed beforehand in r²SCAN+rVV10 in VASP. The learned potential PET-MAD ranked its faces and endings, and with D3 chose the arrangement, and but for magnetic metals and some other magnets set the film's thinning and inner displacements and each slab's far face, which DFT holds as they are. r²SCAN+rVV10 in our DFT code (PAW, 480 eV, dipole correction) relaxed up to 6 Å on each side of the interface, and the same atoms of each slab alone, for up to three pairs of endings. The values are those of the pair with the highest work of separation less the cost of its two cuts, which is the potential's less what the bare slabs gain in DFT. Band edges are those of the unstrained bulk crystals in HSE06, plus any spin–orbit shift, lined up by the atoms' potentials in each slab's middle, and followed to the interface along any field there. The spin–orbit shifts of GeSb₂Te₄ are HSE06's own, on that build. They're how far the whole zone's edges move, against the mean potential, when the coupling is turned on. The spin–orbit shifts of CaSnO₃ are from r²SCAN in VASP.", "check_against_measurements": {"summary": "The valence offsets were compared with published measurements on 103 pairs, whatever face was measured, and the conduction offsets on 40, many of them derived from measured gaps. They were 0.91 and 0.93 eV off (root mean square). Half of the valence offsets were within 0.38 eV, but 19 missed by over 1 eV, and the worst by 3.9 eV. Sorted afterwards, those with a face that is said to be made neutral by a partly filled plane, or with a warning of a field, did no better than predicting no change, and those with a gap of over 6 eV were about 1.2 eV off. The work and the dipole are unchecked. About a fifth of the library was added after this comparison: most of its magnets, ordered alloys and semimetals, every crystal of over 24 atoms, and those with Pr, Nd or a noble gas.", "properties": {"valence offset": {"bar": "missed, with a mean error in a change of 0.92 eV, against a bar of 0.35 and 1.76 for predicting no change", "least_change_taken_as_resolved": "0.95 eV"}, "conduction offset": {"bar": "missed, with a mean error in a change of 0.70 eV, against a bar of 0.35 and 1.42 for predicting no change", "least_change_taken_as_resolved": "0.95 eV"}}}, "known_limit": "Our DFT code often warns that a k-mesh, which is shifted off Γ, lacks the crystal's symmetry. For 107 bulk crystals with that warning, the HSE06 gaps were within 0.1 eV of VASP's. Its effect on the slabs is untested.", "warnings": ["GeSb₂Te₄ is a small ordered cell, which stands for a crystal whose mixed atoms are usually disordered. Its gap and band edges may differ from a random one's by a few tenths of an eV.", "Nothing tests how far the two crystals would react in time, or whether this interface could be grown. Other faces, endings or oxygen contents can give very different values."], "caution": "Some of these results are doubtful; see the notes after them.", "substrate": {"formula": "GeSb2Te4", "space_group": "R-3m", "lattice_lengths_A": [4.26, 4.26, 41.25], "face": "(0001)", "cells_in_the_ending": 1, "outer_planes_before_relaxing": "Te, Sb at 1.7 Å", "on_the_relaxed_bare_face": "each element's outermost atom lies at a depth of 0.0 Å for Te, 1.7 Å for Sb and 5.4 Å for Ge", "hse06_gap_eV": 0.12, "r2scan_rvv10_gap_without_spin_orbit_coupling_eV": 0.31, "spin_orbit_coupling_included": true, "bare_ionisation_energy_eV": 4.57, "bare_electron_affinity_eV": 4.44}, "film": {"formula": "CaSnO3", "space_group": "R-3", "lattice_lengths_A": [5.504, 5.504, 15.254], "face": "(0001)", "cells_in_the_ending": 1, "outer_planes_before_relaxing": "Ca, O₃ at 0.9 Å, Sn at 1.9 Å, Sn at 2.3 Å", "on_the_relaxed_bare_face": "each element's outermost atom lies at a depth of 0.0 Å for Ca, 0.5 Å for O and 1.5 Å for Sn", "note": "The lattice lengths are the unstrained crystal's, and the bare levels the strained film's.", "hse06_gap_eV": 4.8, "r2scan_rvv10_gap_without_spin_orbit_coupling_eV": 3.74, "spin_orbit_coupling_included": true, "bare_ionisation_energy_eV": 5.9, "bare_electron_affinity_eV": 1.11}, "fit": "4 cells of CaSnO₃(0001) on 7 of GeSb₂Te₄(0001), with [2-1-10] along [41-50], in 110.0 Å² and 258 atoms; the film is strained by +2.4% and +2.4% in the plane and −2.0% along its normal", "values": {"valence_offset_eV": -1.97, "conduction_offset_eV": 2.7, "work_of_separation_J_per_m2": 0.34, "shortest_distance_across_A": 3.36, "interface_dipole_eV": -0.64, "alignment": "straddling (type I), with the lower conduction edge in GeSb₂Te₄ and the higher valence edge in GeSb₂Te₄"}, "standard_errors": {}, "definitions": {"valence_offset_eV": "The film's valence edge less the substrate's.", "conduction_offset_eV": "The film's conduction edge less the substrate's.", "work_of_separation_J_per_m2": "The energy to part the interface into two relaxed slabs, with the film still strained.", "shortest_distance_across_A": "The shortest distance between an atom of the substrate and one of the film.", "interface_dipole_eV": "How far joining raises the film's levels against the substrate's, from where a common vacuum level puts them."}, "search": ["the learned potential PET-MAD, with D3's dispersion, relaxed 32 placings, and has a work of separation of 0.41 J/m² for this one", "GeSb₂Te₄ ends, before relaxing and in one cell of its face, in Te, Sb at 1.7 Å", "CaSnO₃ ends, before relaxing and in one cell of its face, in Ca, O₃ at 0.9 Å, Sn at 1.9 Å, Sn at 2.3 Å"], "other_endings": [], "bonding": "shortest distance across 3.36 Å (Ca–Te, the film's atom first); contacts within 1.17 times their covalent radii and 0.7 Å of both atoms' shortest: Ca–Te 6.4 per nm² at 3.36–3.58 Å", "structure": {"cell_A": [[-2.13, 11.067, 0.0], [-8.52, -7.378, 0.0], [0.0, 0.0, 60.48]], "symbols": "Te Sb Te Ge Te Sb Te Te Sb Te Ge Te Sb Te Te Sb Te Ge Te Sb Te Te Sb Te Ge Te Sb Te Te Sb Te Ge Te Sb Te Te Sb Te Ge Te Sb Te Te Sb Te Ge Te Sb Te Te Sb Te Ge Te Sb Te Te Sb Te Ge Te Sb Te Te Sb Te Ge Te Sb Te Te Sb Te Ge Te Sb Te Te Sb Te Ge Te Sb Te Te Sb Te Ge Te Sb Te Te Sb Te Ge Te Sb Te Ca O O O Sn Sn O O O Ca Ca O O O Sn Sn O O O Ca Ca O O O Sn Sn O O O Ca Ca O O O Sn Sn O O O Ca Ca O O O Sn Sn O O O Ca Ca O O O Sn Sn O O O Ca Ca O O O Sn Sn O O O Ca Ca O O O Sn Sn O O O Ca Ca O O O Sn Sn O O O Ca Ca O O O Sn Sn O O O Ca Ca O O O Sn Sn O O O Ca Ca O O O Sn Sn O O O Ca Ca O O O Sn Sn O O O Ca Ca O O O Sn Sn O O O Ca Ca O O O Sn Sn O O O Ca Ca O O O Sn Sn O O O Ca", "substrate_atoms": 98, "positions_from_the_learned_potential_A": [[-6.39, -1.23, 7.37], [-4.25, -2.46, 9.07], [-6.39, -3.69, 11.08], [-6.39, -1.23, 12.73], [-4.26, -2.46, 14.42], [-4.26, -0.0, 16.43], [-6.39, -1.23, 18.13], [-4.26, -2.46, 21.08], [-6.39, -3.69, 22.78], [-6.39, -1.23, 24.79], [-4.26, -2.46, 26.48], [-4.29, 0.0, 28.15], [-6.34, -1.22, 30.15], [-4.23, -2.46, 31.86], [-8.52, 2.46, 7.37], [-6.38, 1.23, 9.07], [-8.52, 0.0, 11.08], [-8.52, 2.46, 12.73], [-6.39, 1.23, 14.42], [-6.39, 3.69, 16.43], [-8.52, 2.46, 18.13], [-6.39, 1.23, 21.08], [-8.52, 0.0, 22.78], [-8.52, 2.46, 24.79], [-6.39, 1.23, 26.48], [-6.39, 3.71, 28.14], [-8.49, 2.49, 30.1], [-6.38, 1.22, 31.88], [-4.26, 2.46, 7.37], [-2.12, 1.23, 9.07], [-4.26, 0.0, 11.08], [-4.26, 2.46, 12.73], [-2.13, 1.23, 14.42], [-2.13, 3.69, 16.43], [-4.26, 2.46, 18.13], [-2.13, 1.23, 21.08], [-4.26, 0.0, 22.78], [-4.26, 2.46, 24.79], [-2.13, 1.23, 26.48], [-2.12, 3.67, 28.15], [-4.27, 2.48, 30.24], [-2.16, 1.25, 31.85], [-6.39, 6.15, 7.37], [-4.25, 4.92, 9.07], [-6.39, 3.69, 11.08], [-6.39, 6.15, 12.73], [-4.26, 4.92, 14.42], [-4.26, 7.38, 16.43], [-6.39, 6.15, 18.13], [-4.26, 4.92, 21.08], [-6.39, 3.69, 22.78], [-6.39, 6.15, 24.79], [-4.26, 4.92, 26.48], [-4.27, 7.4, 28.15], [-6.4, 6.09, 30.16], [-4.29, 4.91, 31.92], [-8.52, -4.92, 7.37], [-8.51, 4.92, 9.07], [-8.52, -7.38, 11.08], [-8.52, -4.92, 12.73], [-8.52, 4.92, 14.42], [-6.39, -3.69, 16.43], [-8.52, -4.92, 18.13], [-8.52, 4.92, 21.08], [-10.65, 3.69, 22.78], [-8.52, -4.92, 24.79], [-8.52, 4.92, 26.48], [-6.39, -3.69, 28.14], [-8.58, -4.87, 30.14], [-8.54, 4.89, 31.83], [-2.13, 6.15, 7.37], [-8.51, -2.46, 9.07], [-2.13, 3.69, 11.08], [-2.13, 6.15, 12.73], [-8.52, -2.46, 14.42], [-8.52, -0.0, 16.43], [-2.13, 6.15, 18.13], [-8.52, -2.46, 21.08], [-2.13, 3.69, 22.78], [-2.13, 6.15, 24.79], [-8.52, -2.46, 26.48], [-8.54, -0.03, 28.16], [-2.11, 6.11, 30.14], [-8.55, -2.44, 31.88], [-2.13, -1.23, 7.37], [-2.12, 8.61, 9.07], [-4.26, 7.38, 11.08], [-2.13, -1.23, 12.73], [-2.13, 8.61, 14.42], [-0.0, -0.0, 16.43], [-2.13, -1.23, 18.13], [-2.13, 8.61, 21.08], [-4.26, 7.38, 22.78], [-2.13, -1.23, 24.79], [-2.13, 8.61, 26.48], [-10.63, 3.69, 28.16], [-2.18, -1.25, 30.1], [-2.13, 8.61, 31.7], [-1.3, 2.92, 53.11], [-1.66, 5.01, 52.55], [-7.19, -2.12, 52.55], [-8.89, 0.35, 52.55], [-3.42, 5.38, 51.56], [-8.75, -1.38, 51.34], [-2.03, 6.36, 50.29], [-4.97, 6.1, 50.29], [-3.28, 3.69, 50.29], [-1.29, 2.92, 49.37], [-3.43, 5.38, 48.46], [-6.93, -1.72, 47.57], [-9.37, 0.37, 47.57], [-1.44, 4.59, 47.57], [-8.75, -1.38, 46.63], [-1.3, 2.92, 46.22], [-7.38, -0.42, 45.29], [-1.74, 6.71, 45.29], [-8.61, -3.05, 45.29], [-3.43, 5.38, 44.39], [-8.75, -1.38, 43.48], [-4.8, 4.43, 42.59], [-1.91, 4.67, 42.59], [-3.57, 7.05, 42.59], [-2.36, 8.46, 41.65], [-3.43, 5.38, 41.24], [-5.25, 5.72, 40.3], [-2.81, 3.64, 40.3], [-2.22, 6.79, 40.3], [-8.75, -1.38, 39.4], [-1.3, 2.92, 38.47], [-1.63, 5.04, 37.61], [-7.23, -2.11, 37.63], [-8.91, 0.32, 37.58], [-3.42, 5.38, 36.54], [-8.74, -1.39, 36.31], [-1.99, 6.33, 35.32], [-5.02, 6.11, 35.35], [-3.26, 3.65, 35.34], [-2.36, 8.45, 34.84], [-6.62, 4.77, 53.11], [-6.98, 6.86, 52.55], [-3.99, 7.1, 52.55], [-3.57, -1.5, 52.55], [-6.62, -3.84, 51.56], [-5.55, 7.84, 51.34], [-5.23, -2.86, 50.29], [-8.16, -3.12, 50.29], [-6.47, -5.53, 50.29], [-6.62, 4.77, 49.37], [-6.62, -3.84, 48.46], [-3.73, 7.5, 47.57], [-4.04, -1.48, 47.57], [-6.76, 6.43, 47.57], [-5.56, 7.84, 46.63], [-6.62, 4.77, 46.22], [-4.18, 8.8, 45.29], [-4.94, -2.51, 45.29], [-5.41, 6.18, 45.29], [-6.62, -3.84, 44.39], [-5.56, 7.84, 43.48], [-7.99, -4.79, 42.59], [-7.24, 6.52, 42.59], [-6.76, -2.17, 42.59], [-5.56, -0.77, 41.65], [-6.62, -3.84, 41.24], [-8.44, -3.5, 40.3], [-8.13, 5.48, 40.3], [-5.41, -2.43, 40.3], [-5.56, 7.85, 39.4], [-6.62, 4.76, 38.47], [-6.94, 6.89, 37.63], [-4.0, 7.14, 37.57], [-3.54, -1.53, 37.62], [-6.61, -3.84, 36.57], [-5.56, 7.85, 36.32], [-5.22, -2.81, 35.38], [-8.2, -3.13, 35.38], [-8.55, 5.5, 35.38], [-5.54, -0.76, 34.61], [-2.36, 8.46, 53.11], [-2.72, 10.55, 52.55], [-8.25, 3.41, 52.55], [-7.83, -5.19, 52.55], [-2.36, -0.15, 51.56], [-9.81, 4.15, 51.34], [-0.97, 0.83, 50.29], [-3.9, 0.57, 50.29], [-2.21, -1.84, 50.29], [-2.36, 8.46, 49.37], [-2.36, -0.15, 48.46], [-7.99, 3.82, 47.57], [-8.3, -5.16, 47.57], [-2.5, 10.12, 47.57], [-9.82, 4.15, 46.63], [-2.36, 8.46, 46.22], [-8.44, 5.11, 45.29], [-0.68, 1.18, 45.29], [-9.67, 2.49, 45.29], [-2.36, -0.15, 44.39], [-9.81, 4.15, 43.48], [-3.73, -1.1, 42.59], [-2.98, 10.21, 42.59], [-2.5, 1.52, 42.59], [-1.3, 2.92, 41.65], [-2.36, -0.15, 41.24], [-4.18, 0.19, 40.3], [-3.87, 9.17, 40.3], [-1.15, 1.26, 40.3], [-9.81, 4.16, 39.4], [-2.36, 8.46, 38.5], [-2.68, 10.55, 37.58], [-8.29, 3.42, 37.62], [-7.81, -5.23, 37.63], [-2.36, -0.14, 36.54], [-9.8, 4.17, 36.32], [-0.93, 0.9, 35.37], [-3.95, 0.58, 35.35], [-2.24, -1.86, 35.33], [-1.29, 2.95, 34.62], [-5.56, -0.76, 53.11], [-5.91, 1.32, 52.55], [-2.93, 1.57, 52.55], [-4.63, 4.04, 52.55], [-7.68, 1.69, 51.56], [-4.49, 2.31, 51.34], [-6.29, 2.67, 50.29], [-9.23, 2.41, 50.29], [-7.54, 0.0, 50.29], [-5.55, -0.77, 49.37], [-7.68, 1.7, 48.46], [-2.67, 1.97, 47.57], [-5.11, 4.06, 47.57], [-5.7, 0.9, 47.57], [-4.49, 2.31, 46.63], [-5.56, -0.76, 46.22], [-3.12, 3.27, 45.29], [-6.0, 3.02, 45.29], [-4.35, 0.64, 45.29], [-7.68, 1.69, 44.39], [-4.49, 2.31, 43.48], [-9.06, 0.74, 42.59], [-6.17, 0.98, 42.59], [-7.83, 3.36, 42.59], [-6.62, 4.77, 41.65], [-7.68, 1.69, 41.24], [-9.51, 2.04, 40.3], [-7.07, -0.05, 40.3], [-6.48, 3.1, 40.3], [-4.49, 2.31, 39.4], [-5.55, -0.76, 38.47], [-5.89, 1.36, 37.61], [-2.97, 1.58, 37.61], [-4.61, 4.0, 37.61], [-7.68, 1.7, 36.54], [-4.49, 2.31, 36.31], [-6.26, 2.71, 35.35], [-9.24, 2.45, 35.34], [-7.51, -0.05, 35.35], [-6.61, 4.77, 34.62]], "relaxed_positions_A": [[-6.39, -1.23, 7.37], [-4.25, -2.46, 9.07], [-6.39, -3.69, 11.08], [-6.39, -1.23, 12.73], [-4.26, -2.46, 14.42], [-4.26, 0.0, 16.43], [-6.39, -1.23, 18.13], [-4.26, -2.46, 21.08], [-6.39, -3.69, 22.78], [-6.39, -1.23, 24.79], [-4.26, -2.46, 26.48], [-4.28, -0.01, 28.17], [-6.33, -1.21, 30.19], [-4.23, -2.48, 31.89], [-8.52, 2.46, 7.37], [-6.38, 1.23, 9.07], [-8.52, 0.0, 11.08], [-8.52, 2.46, 12.73], [-6.39, 1.23, 14.42], [-6.39, 3.69, 16.43], [-8.52, 2.46, 18.13], [-6.39, 1.23, 21.08], [-8.52, 0.0, 22.78], [-8.52, 2.46, 24.79], [-6.39, 1.23, 26.48], [-6.4, 3.7, 28.16], [-8.53, 2.49, 30.16], [-6.4, 1.25, 31.92], [-4.26, 2.46, 7.37], [-2.12, 1.23, 9.07], [-4.26, 0.0, 11.08], [-4.26, 2.46, 12.73], [-2.13, 1.23, 14.42], [-2.13, 3.69, 16.43], [-4.26, 2.46, 18.13], [-2.13, 1.23, 21.08], [-4.26, 0.0, 22.78], [-4.26, 2.46, 24.79], [-2.13, 1.23, 26.48], [-2.13, 3.68, 28.17], [-4.27, 2.48, 30.29], [-2.16, 1.21, 31.89], [-6.39, 6.15, 7.37], [-4.25, 4.92, 9.07], [-6.39, 3.69, 11.08], [-6.39, 6.15, 12.73], [-4.26, 4.92, 14.42], [-4.26, 7.38, 16.43], [-6.39, 6.15, 18.13], [-4.26, 4.92, 21.08], [-6.39, 3.69, 22.78], [-6.39, 6.15, 24.79], [-4.26, 4.92, 26.48], [-4.27, 7.38, 28.17], [-6.4, 6.09, 30.19], [-4.26, 4.92, 31.96], [-8.52, -4.92, 7.37], [-8.51, 4.92, 9.07], [-8.52, -7.38, 11.08], [-8.52, -4.92, 12.73], [-8.52, 4.92, 14.42], [-6.39, -3.69, 16.43], [-8.52, -4.92, 18.13], [-8.52, 4.92, 21.08], [-10.65, 3.69, 22.78], [-8.52, -4.92, 24.79], [-8.52, 4.92, 26.48], [-6.39, -3.69, 28.17], [-8.59, -4.86, 30.17], [-8.56, 4.9, 31.87], [-2.13, 6.15, 7.37], [-8.51, -2.46, 9.07], [-2.13, 3.69, 11.08], [-2.13, 6.15, 12.73], [-8.52, -2.46, 14.42], [-8.52, 0.0, 16.43], [-2.13, 6.15, 18.13], [-8.52, -2.46, 21.08], [-2.13, 3.69, 22.78], [-2.13, 6.15, 24.79], [-8.52, -2.46, 26.48], [-8.53, -0.02, 28.18], [-2.1, 6.15, 30.19], [-8.54, -2.43, 31.91], [-2.13, -1.23, 7.37], [-2.12, 8.61, 9.07], [-4.26, 7.38, 11.08], [-2.13, -1.23, 12.73], [-2.13, 8.61, 14.42], [0.0, 0.0, 16.43], [-2.13, -1.23, 18.13], [-2.13, 8.61, 21.08], [-4.26, 7.38, 22.78], [-2.13, -1.23, 24.79], [-2.13, 8.61, 26.48], [-10.64, 3.69, 28.17], [-2.15, -1.28, 30.14], [-2.13, 8.61, 31.82], [-1.28, 2.93, 53.03], [-1.64, 5.02, 52.46], [-7.17, -2.11, 52.47], [-8.88, 0.36, 52.46], [-3.41, 5.39, 51.48], [-8.74, -1.37, 51.25], [-2.02, 6.37, 50.2], [-4.95, 6.11, 50.2], [-3.26, 3.7, 50.21], [-1.28, 2.93, 49.29], [-3.41, 5.39, 48.38], [-6.92, -1.71, 47.49], [-9.36, 0.38, 47.49], [-1.42, 4.6, 47.49], [-8.74, -1.37, 46.55], [-1.28, 2.93, 46.14], [-7.37, -0.41, 45.2], [-1.73, 6.72, 45.2], [-8.6, -3.04, 45.2], [-3.41, 5.39, 44.31], [-8.74, -1.37, 43.39], [-4.79, 4.44, 42.5], [-1.9, 4.68, 42.5], [-3.55, 7.06, 42.5], [-2.35, 8.47, 41.56], [-3.41, 5.39, 41.16], [-5.24, 5.73, 40.22], [-2.8, 3.64, 40.22], [-2.21, 6.8, 40.22], [-8.74, -1.39, 39.31], [-1.29, 2.93, 38.41], [-1.61, 5.03, 37.49], [-7.21, -2.08, 37.52], [-9.0, 0.37, 37.37], [-3.4, 5.38, 36.4], [-8.73, -1.39, 36.19], [-1.96, 6.26, 35.15], [-5.0, 6.13, 35.24], [-3.29, 3.65, 35.21], [-2.34, 8.46, 35.19], [-6.61, 4.78, 53.03], [-6.97, 6.87, 52.46], [-3.98, 7.11, 52.47], [-3.55, -1.49, 52.46], [-6.61, -3.83, 51.48], [-5.54, 7.85, 51.25], [-5.21, -2.85, 50.2], [-8.15, -3.11, 50.2], [-6.46, -5.52, 50.21], [-6.61, 4.78, 49.29], [-6.61, -3.83, 48.38], [-3.72, 7.51, 47.49], [-4.03, -1.47, 47.49], [-6.75, 6.44, 47.49], [-5.54, 7.85, 46.55], [-6.61, 4.78, 46.14], [-4.17, 8.81, 45.2], [-4.93, -2.5, 45.2], [-5.4, 6.19, 45.2], [-6.61, -3.83, 44.31], [-5.54, 7.85, 43.39], [-7.98, -4.78, 42.5], [-7.23, 6.53, 42.5], [-6.75, -2.16, 42.5], [-5.54, -0.76, 41.56], [-6.61, -3.83, 41.16], [-8.43, -3.49, 40.22], [-8.12, 5.49, 40.22], [-5.4, -2.42, 40.22], [-5.56, 7.86, 39.31], [-6.61, 4.77, 38.41], [-6.91, 6.89, 37.52], [-3.9, 7.2, 37.37], [-3.55, -1.52, 37.49], [-6.6, -3.83, 36.47], [-5.56, 7.86, 36.19], [-5.21, -2.84, 35.26], [-8.15, -3.11, 35.26], [-8.57, 5.54, 35.27], [-5.52, -0.76, 34.61], [-2.35, 8.47, 53.03], [-2.71, 10.56, 52.46], [-8.24, 3.42, 52.47], [-7.81, -5.18, 52.46], [-2.35, -0.14, 51.48], [-9.8, 4.16, 51.25], [-0.95, 0.83, 50.2], [-3.89, 0.58, 50.2], [-2.2, -1.83, 50.21], [-2.35, 8.47, 49.29], [-2.35, -0.14, 48.38], [-7.98, 3.82, 47.49], [-8.29, -5.16, 47.49], [-2.49, 10.13, 47.49], [-9.8, 4.16, 46.55], [-2.35, 8.47, 46.14], [-8.43, 5.12, 45.2], [-0.67, 1.18, 45.2], [-9.66, 2.5, 45.2], [-2.35, -0.14, 44.31], [-9.8, 4.16, 43.39], [-3.72, -1.09, 42.5], [-2.97, 10.22, 42.5], [-2.49, 1.52, 42.5], [-1.28, 2.93, 41.56], [-2.35, -0.14, 41.16], [-4.17, 0.2, 40.22], [-3.86, 9.18, 40.22], [-1.14, 1.27, 40.22], [-9.79, 4.17, 39.32], [-2.35, 8.47, 38.49], [-2.66, 10.46, 37.38], [-8.26, 3.44, 37.49], [-7.81, -5.23, 37.52], [-2.36, -0.13, 36.4], [-9.79, 4.18, 36.2], [-0.92, 0.9, 35.25], [-3.92, 0.62, 35.22], [-2.3, -1.83, 35.16], [-1.29, 2.98, 34.62], [-5.54, -0.76, 53.03], [-5.9, 1.33, 52.46], [-2.91, 1.57, 52.47], [-4.62, 4.05, 52.46], [-7.67, 1.7, 51.48], [-4.48, 2.32, 51.25], [-6.28, 2.68, 50.2], [-9.21, 2.42, 50.2], [-7.52, 0.01, 50.21], [-5.54, -0.76, 49.29], [-7.67, 1.7, 48.38], [-2.66, 1.98, 47.49], [-5.1, 4.07, 47.49], [-5.68, 0.91, 47.49], [-4.48, 2.32, 46.55], [-5.54, -0.76, 46.14], [-3.11, 3.27, 45.2], [-5.99, 3.03, 45.2], [-4.34, 0.65, 45.2], [-7.67, 1.7, 44.31], [-4.48, 2.32, 43.39], [-9.05, 0.75, 42.5], [-6.16, 0.99, 42.5], [-7.81, 3.37, 42.5], [-6.61, 4.78, 41.56], [-7.67, 1.7, 41.16], [-9.5, 2.04, 40.22], [-7.06, -0.04, 40.22], [-6.47, 3.11, 40.22], [-4.48, 2.32, 39.33], [-5.53, -0.75, 38.41], [-5.89, 1.36, 37.49], [-2.94, 1.58, 37.5], [-4.61, 4.02, 37.49], [-7.66, 1.72, 36.4], [-4.48, 2.32, 36.22], [-6.23, 2.69, 35.22], [-9.17, 2.52, 35.16], [-7.5, -0.04, 35.24], [-6.61, 4.76, 34.62]], "largest_force_eV_per_A": 0.074}, "notes_on_the_results": {"warnings": ["Spin–orbit coupling may close or invert GeSb₂Te₄'s gap, so its edges may be out by a few tenths of an eV.", "The comparison with measurements had no search of the whole zone, and took every spin–orbit shift from r²SCAN, so it doesn't test how the edges of GeSb₂Te₄ are found here."]}, "run_times": ["structure search with the learned potential PET-MAD and D3 (258 atoms): 487 s on 16 vCPUs (AMD EPYC).", "r²SCAN+rVV10 potentials and edges of a bulk crystal in our DFT code, 2 runs (7 to 10 atoms): 6 to 18 s each on 16 vCPUs (AMD EPYC, Intel Xeon).", "HSE06 band edges of a bulk crystal in our DFT code, 2 runs (7 to 10 atoms): 25 to 31 s each on 16 vCPUs (AMD EPYC, Intel Xeon).", "r²SCAN+rVV10 relaxation of a slab in our DFT code, 3 runs (98 to 258 atoms): 43 to 2,131 s each on 16 vCPUs (AMD EPYC).", "r²SCAN+rVV10 single point of a slab in our DFT code, 3 runs (98 to 258 atoms): 33 to 461 s each on 16 vCPUs (AMD EPYC, Intel Xeon).", "HSE06 band edges of GeSb₂Te₄, at listed points and over the zone, in our DFT code (7 atoms): 35 s on 16 vCPUs (Intel Xeon).", "HSE06 band edges of GeSb₂Te₄ over the zone, without and with spin–orbit coupling, each started from r²SCAN, in our DFT code (7 atoms): 131 s on 16 vCPUs (Intel Xeon).", "HSE06 band edges of CaSnO₃, at listed points and over the zone, in our DFT code (10 atoms): 15 s on 16 vCPUs (AMD EPYC)."]}